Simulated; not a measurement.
{"material": "amorphous Si₅₈Y₄₂ oxynitride with 27% N", "family": "silicate, aluminate and oxynitride glasses", "design": {"Al": 0, "Mg": 0, "Sr": 0, "La": 0, "Y": 42, "Sc": 0, "Ta": 0, "Ti": 0, "nitrogen": 27}, "nominal_atomic_percent": {"Si": 22.51, "Y": 16.3, "O": 44.67, "N": 16.52}, "method": "One small cell of this glass, which a learned potential quenched from the melt. r²SCAN in the DFT code relaxed the atoms without spin, in a cell whose volume the potential had set, and HSE06 was run on the result. A gap lies between a cell's highest filled and lowest empty levels at Γ, so tail and defect states count. The formation energy is from the elements' crystals and O₂ and N₂ molecules, with no correction. The quench is many orders of magnitude faster than any real melt's, and the glass has no hydrogen or pores, so a deposited film may be denser or lighter. This composition may crystallise, unmix or lose nitrogen when it is really melted.", "check_against_measurements": "None of these values has been checked against measurements.", "atoms_in_the_cell": {"N": 13, "O": 36, "Si": 18, "Y": 13}, "shows_crystalline_order": false, "formation_energy_ev_per_atom": -2.771, "r2scan_gap_ev": 4.039, "hse06_gap_ev": 4.989, "relaxation": {"converged": true, "steps": 6, "energy_change_ev": -0.109, "largest_force_left_ev_per_angstrom": 0.066}, "structure_from_the_learned_potential": {"cubic_cell_side_angstrom": 10.147, "positions_angstrom": {"N": [[9.372, 0.459, 9.973], [4.119, 2.241, 9.464], [7.641, 5.897, 0.371], [2.015, 0.604, 10.139], [3.562, 1.887, 2.132], [1.016, 5.617, 5.228], [5.685, 4.665, 5.612], [0.85, 10.136, 7.762], [3.739, 6.766, 6.207], [0.438, 5.545, 9.691], [3.208, 4.19, 4.243], [1.929, 8.028, 9.698], [8.071, 9.58, 7.599]], "O": [[3.407, 9.309, 7.892], [0.802, 2.851, 4.816], [4.818, 10.006, 3.589], [9.596, 8.044, 8.907], [2.783, 0.742, 4.733], [5.916, 6.654, 7.601], [9.353, 10.019, 4.364], [8.638, 4.381, 5.15], [0.918, 3.399, 7.813], [6.148, 6.943, 2.457], [3.541, 4.862, 8.996], [1.489, 6.918, 7.469], [0.457, 1.143, 2.206], [4.933, 2.266, 4.581], [5.462, 4.677, 1.47], [0.571, 2.918, 0.277], [1.974, 8.241, 5.096], [7.676, 1.932, 6.335], [5.938, 3.745, 8.492], [6.85, 1.44, 9.782], [1.082, 4.472, 2.718], [6.164, 7.211, 5.024], [8.861, 6.611, 3.92], [2.958, 6.363, 1.377], [0.655, 7.707, 2.01], [8.258, 4.034, 2.461], [5.602, 0.696, 7.687], [8.718, 3.711, 8.933], [4.66, 0.083, 0.188], [8.82, 6.62, 6.517], [3.786, 3.148, 6.861], [7.799, 1.38, 1.921], [2.935, 8.895, 2.044], [6.398, 9.788, 5.616], [7.179, 9.156, 0.619], [5.308, 7.219, 0.051]], "Si": [[7.026, 0.536, 6.819], [4.319, 3.594, 8.43], [0.546, 1.287, 0.587], [4.369, 3.629, 5.31], [2.12, 7.722, 1.263], [9.456, 5.802, 5.264], [0.729, 6.99, 8.924], [2.066, 6.831, 5.907], [7.851, 0.461, 0.614], [5.363, 1.102, 9.21], [6.112, 6.152, 1.024], [5.351, 6.283, 6.09], [9.521, 9.723, 8.456], [2.084, 9.594, 8.821], [0.197, 3.94, 9.14], [1.526, 4.242, 4.286], [3.446, 1.256, 0.598], [3.986, 1.267, 3.662]], "Y": [[3.216, 4.291, 1.867], [7.573, 3.944, 7.061], [4.21, 9.151, 5.671], [9.064, 2.056, 3.656], [1.122, 9.489, 3.466], [6.915, 5.295, 3.727], [7.371, 7.58, 8.98], [1.669, 1.861, 6.586], [5.193, 8.809, 1.858], [7.286, 3.565, 0.497], [9.656, 5.762, 1.733], [8.1, 8.456, 5.294], [3.781, 6.943, 8.591]]}}, "structure_relaxed_by_dft": {"cubic_cell_side_angstrom": 10.147, "positions_angstrom": {"N": [[9.391, 0.482, 9.95], [4.148, 2.246, 9.476], [7.621, 5.906, 0.418], [2.029, 0.61, 10.115], [3.587, 1.873, 2.118], [1.009, 5.621, 5.238], [5.676, 4.66, 5.635], [0.853, 10.108, 7.734], [3.737, 6.772, 6.21], [0.416, 5.553, 9.672], [3.199, 4.178, 4.24], [1.915, 8.04, 9.685], [8.078, 9.583, 7.583]], "O": [[3.413, 9.319, 7.886], [0.772, 2.872, 4.804], [4.827, 10.0, 3.593], [9.583, 8.05, 8.922], [2.799, 0.762, 4.73], [5.895, 6.652, 7.631], [9.396, 10.063, 4.377], [8.618, 4.403, 5.172], [0.872, 3.387, 7.805], [6.092, 6.94, 2.486], [3.491, 4.814, 8.962], [1.489, 6.927, 7.469], [0.47, 1.155, 2.182], [4.962, 2.271, 4.553], [5.449, 4.676, 1.484], [0.622, 2.941, 0.275], [1.955, 8.252, 5.114], [7.673, 1.924, 6.343], [5.913, 3.745, 8.453], [6.865, 1.431, 9.755], [1.071, 4.49, 2.73], [6.216, 7.181, 5.084], [8.869, 6.623, 3.941], [2.925, 6.325, 1.299], [0.675, 7.721, 2.011], [8.27, 4.028, 2.477], [5.599, 0.711, 7.667], [8.709, 3.682, 8.995], [4.679, 0.078, 0.161], [8.838, 6.633, 6.544], [3.758, 3.106, 6.839], [7.81, 1.413, 1.89], [2.966, 8.865, 2.01], [6.415, 9.784, 5.613], [7.202, 9.163, 0.626], [5.3, 7.221, 0.073]], "Si": [[7.024, 0.531, 6.817], [4.301, 3.572, 8.405], [0.568, 1.307, 0.564], [4.372, 3.615, 5.308], [2.126, 7.71, 1.245], [9.45, 5.807, 5.29], [0.719, 6.998, 8.912], [2.057, 6.836, 5.91], [7.874, 0.478, 0.585], [5.378, 1.11, 9.197], [6.089, 6.151, 1.054], [5.349, 6.275, 6.12], [9.526, 9.723, 8.444], [2.081, 9.586, 8.803], [0.184, 3.945, 9.145], [1.521, 4.262, 4.291], [3.467, 1.236, 0.585], [4.002, 1.264, 3.651]], "Y": [[3.174, 4.271, 1.846], [7.585, 3.916, 7.09], [4.192, 9.154, 5.691], [9.092, 2.074, 3.615], [1.149, 9.497, 3.458], [6.926, 5.307, 3.769], [7.371, 7.548, 9.016], [1.619, 1.867, 6.568], [5.219, 8.825, 1.851], [7.259, 3.556, 0.545], [9.643, 5.784, 1.737], [8.138, 8.465, 5.324], [3.756, 6.895, 8.619]]}}, "run_times": ["a learned potential's quench at 7 K/ps in LAMMPS, 4 melts to a run, 4 runs (402 atoms): 5,299 to 5,723 s each on 4 vCPUs (AMD EPYC).", "a learned potential's quench of 6 small cells in LAMMPS (80 atoms): 223 s on 4 vCPUs (AMD EPYC).", "r²SCAN relaxation, 6 runs (77 to 80 atoms): 26 to 61 s each on 16 vCPUs (AMD EPYC, Intel Xeon).", "r²SCAN single point, 6 runs (77 to 80 atoms): 7 to 11 s each on 16 vCPUs (AMD EPYC).", "HSE06 single point, 6 runs (77 to 80 atoms): 17 to 24 s each on 16 vCPUs (AMD EPYC, Intel Xeon)."]}